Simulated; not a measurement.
{"material": "P2₁/m NbSe₃(001) on Fd-3m ZnAl₂S₄(110)", "family": "metals on semiconductors and insulators", "design": {"substrate": "ZnAl2S4", "film": "NbSe3", "fit": 1}, "method": "One abrupt interface between two stoichiometric slabs in vacuum, at 0 K, with the film strained to the substrate. Indices are on the axes of each space group's standard setting. Each crystal was relaxed beforehand in r²SCAN+rVV10 in VASP. The learned potential PET-MAD ranked its faces and endings, and with D3 chose the arrangement, and but for magnetic metals and some other magnets set the film's thinning and inner displacements and each slab's far face, which DFT holds as they are. r²SCAN+rVV10 in our DFT code (PAW, 480 eV, dipole correction) relaxed up to 6 Å on each side of the interface, and the same atoms of each slab alone, for up to three pairs of endings. The values are those of the pair with the highest work of separation less the cost of its two cuts, which is the potential's less what the bare slabs gain in DFT. Band edges are those of the unstrained bulk crystals in HSE06, plus any spin–orbit shift from r²SCAN in VASP, lined up by the atoms' potentials in each slab's middle, and followed to the interface along any field there.", "check_against_measurements": {"summary": "The barriers were compared with published measurements on 249 pairs, whatever face was measured and with a pair's two barriers related by its measured gap, and were 0.45 eV off for electrons and 0.53 for holes (root mean square), with the largest misses on wide gaps. Their differences between two substrates under one metal beat predicting none, though for electrons only narrowly without the gaps of over 5 eV, but those between two metals on one substrate didn't: they were 0.44 eV off against 0.38, though 70% of those measured at 0.2 eV or more had the right sign. The works were compared with those of 62 pairs, mostly from liquid drops on ceramics or glass and then raised by 28% (the median by which the solid metals' calculated surface energies exceed their liquids' measured surface tensions), and were 0.76 J/m² too high on average, most of all on nitrides, SiC and diamond, and their differences were worse than predicting none (1.04 against 0.54 J/m²). The dipole is unchecked. Where two metals' barriers were calculated to differ by 0.65 eV or more, the measured difference was typically a third of that, so a ranking of metals is the calculation's, and may not hold in real contacts. The 25 electron barriers that were calculated at 0.6 eV or less, with 1.5 eV or more for holes, were 0.5 eV too low on average. About a fifth of the library was added after this comparison: most of its magnets, ordered alloys and semimetals, every crystal of over 24 atoms, and those with Pr, Nd or a noble gas. Eleven electron barriers with those metals, seven of them Cr's, were then 0.77 eV off, or 0.43 without Cr on BN, which was 2.2 eV too low. Three more were stopped unfinished.", "properties": {"electron barrier": {"bar": "missed, with an error in a change of substrate of 0.63 eV, against a bar of 0.40 and 1.31 for predicting no change", "least_change_taken_as_resolved": "0.65 eV"}, "hole barrier": {"bar": "missed, with an error in a change of substrate of 0.80 eV, against a bar of 0.40 and 1.71 for predicting no change", "least_change_taken_as_resolved": "0.8 eV"}}, "failed": {"a barrier's change between two metals on one substrate": "an error of 0.44 eV, against a bar of 0.40 and 0.38 for predicting no change", "work of separation": "an error in a change of 1.04 J/m², against a bar of 0.45 and 0.54 for predicting no change"}}, "known_limit": "Against measurements of liquid metals on crystals with a gap, this method's works of separation did worse than predicting no change. They are those of ideal, clean faces, and can be many times the measured ones, above all on diamond, SiC and nitrides. Our DFT code often warns that a k-mesh, which is shifted off Γ, lacks the crystal's symmetry. For 107 bulk crystals with that warning, the HSE06 gaps were within 0.1 eV of VASP's. Its effect on the slabs is untested.", "warnings": ["Nothing tests how far the two crystals would react in time, or whether this interface could be grown. Other faces, endings or oxygen contents can give very different values."], "caution": "Some of these results are doubtful; see the notes after them.", "substrate": {"formula": "ZnAl2S4", "space_group": "Fd-3m", "lattice_lengths_A": [9.982, 9.982, 9.982], "face": "(110)", "cells_in_the_ending": 1, "outer_planes_before_relaxing": "AlS₂, Zn₂Al₂S₄ at 1.9 Å (the cut goes through a plane of Al₂S₄, and leaves it partly filled, with AlS₂)", "on_the_relaxed_bare_face": "each element's outermost atom lies at a depth of 0.0 Å for S, 0.8 Å for Al and 1.8 Å for Zn", "hse06_gap_eV": 3.41, "r2scan_rvv10_gap_without_spin_orbit_coupling_eV": 2.87, "spin_orbit_coupling_included": true, "bare_ionisation_energy_eV": 7.51, "bare_electron_affinity_eV": 4.1}, "film": {"formula": "NbSe3", "space_group": "P2_1/m", "lattice_lengths_A": [10.082, 3.496, 15.575], "face": "(001)", "cells_in_the_ending": 1, "outer_planes_before_relaxing": "Se₃, Nb at 0.8 Å, Nb at 2.0 Å, Se₃ at 2.6 Å", "on_the_relaxed_bare_face": "each element's outermost atom lies at a depth of 0.0 Å for Se and 1.1 Å for Nb", "note": "The lattice lengths are the unstrained crystal's, and the bare levels the strained film's.", "bare_work_function_eV": 4.5}, "fit": "2 cells of NbSe₃(001) on 1 of ZnAl₂S₄(110), with [010] along [1-10], in 70.5 Å² and 132 atoms; the film is strained by +0.9% and −1.0% in the plane and +0.5% along its normal", "values": {"electron_barrier_eV": 0.81, "hole_barrier_eV": 2.6, "work_of_separation_J_per_m2": 0.49, "shortest_distance_across_A": 2.59, "interface_dipole_eV": -0.41}, "standard_errors": {}, "definitions": {"electron_barrier_eV": "The substrate's conduction edge less the Fermi level.", "hole_barrier_eV": "The Fermi level less the substrate's valence edge.", "work_of_separation_J_per_m2": "The energy to part the interface into two relaxed slabs, with the film still strained.", "shortest_distance_across_A": "The shortest distance between an atom of the substrate and one of the film.", "interface_dipole_eV": "How far joining raises the film's levels against the substrate's, from where a common vacuum level puts them."}, "search": ["the learned potential PET-MAD, with D3's dispersion, relaxed 32 placings of 2 pairs of endings, and has a work of separation of 0.53 J/m² for this one", "ZnAl₂S₄ ends, before relaxing and in one cell of its face, in AlS₂, Zn₂Al₂S₄ at 1.9 Å (the cut goes through a plane of Al₂S₄, and leaves it partly filled, with AlS₂)", "NbSe₃ ends, before relaxing and in one cell of its face, in Se₃, Nb at 0.8 Å, Nb at 2.0 Å, Se₃ at 2.6 Å"], "other_endings": ["in the same DFT with NbSe₃ ending in Se, Se₂ at 0.5 Å, Nb at 1.0 Å, Nb at 2.3 Å, which ranks 0.11 J/m² behind: electron barrier 1.63 eV, hole barrier 1.78 eV, dipole −0.41 eV and work of separation 0.37 J/m², with a bare work function of 5.32 eV for NbSe₃ and Se–S nearest across (its joined cell's furthest atom, of Se, moved 1.16 Å)"], "bonding": "shortest distance across 2.59 Å (Se–Al, the film's atom first); contacts within 1.17 times their covalent radii and 0.7 Å of both atoms' shortest: Se–Al 2.8 per nm² at 2.59–2.70 Å, Nb–S 1.4 per nm² at 2.70 Å", "structure": {"cell_A": [[7.058, 0.0, 0.0], [0.0, 9.982, 0.0], [0.0, 0.0, 50.4]], "symbols": "S Al S Zn Zn Al Al S S S S S S Al Al S S Zn Zn Al Al S S S S S S Al Al S S Zn Zn Al Al S S S S S S Al Al S S Zn Zn Al Al S S S S S S Al Al S S Zn Zn Al Al S S S S S S Al Al S S Zn Zn Al Al S S S S S Al S Se Se Se Nb Nb Se Se Se Se Se Se Nb Nb Se Se Se Se Se Se Nb Nb Se Se Se Se Se Se Nb Nb Se Se Se Se Se Se Nb Nb Se Se Se Se Se Se Nb Nb Se Se Se", "substrate_atoms": 84, "positions_from_the_learned_potential_A": [[7.06, 0.9, 6.88], [7.05, 8.89, 7.67], [7.05, 6.54, 7.37], [7.06, 2.34, 8.69], [3.53, 9.71, 9.53], [5.54, 6.06, 9.17], [1.51, 6.06, 9.17], [1.7, 8.53, 9.15], [1.84, 3.85, 8.87], [5.36, 8.53, 9.15], [5.21, 3.85, 8.87], [7.06, 6.34, 10.88], [3.53, 6.12, 10.51], [3.53, 3.75, 10.49], [7.06, 8.76, 10.92], [7.06, 1.15, 10.88], [3.53, 1.41, 10.92], [3.53, 7.4, 12.49], [7.06, 4.83, 12.68], [1.75, 1.3, 12.55], [5.31, 1.3, 12.55], [5.12, 3.66, 12.51], [5.38, 8.84, 12.59], [1.93, 3.66, 12.51], [1.67, 8.83, 12.59], [3.53, 1.34, 14.18], [7.06, 1.16, 14.18], [0.0, 8.73, 14.31], [3.53, 3.74, 14.31], [3.53, 6.15, 14.44], [7.06, 6.33, 14.44], [7.06, 2.5, 16.07], [3.53, 0.0, 16.07], [5.29, 6.24, 16.07], [1.76, 6.24, 16.07], [1.63, 8.64, 16.07], [1.89, 3.84, 16.07], [5.42, 8.64, 16.07], [5.16, 3.84, 16.07], [0.0, 6.33, 17.71], [3.53, 6.15, 17.71], [3.53, 3.74, 17.84], [0.0, 8.73, 17.84], [7.06, 1.16, 17.97], [3.53, 1.34, 17.97], [3.53, 7.49, 19.6], [0.0, 4.99, 19.6], [1.76, 1.25, 19.6], [5.29, 1.25, 19.6], [5.16, 3.65, 19.6], [5.42, 8.83, 19.6], [1.89, 3.65, 19.6], [1.63, 8.83, 19.6], [3.53, 1.34, 21.24], [0.0, 1.16, 21.24], [0.0, 8.73, 21.37], [3.53, 3.74, 21.37], [3.53, 6.15, 21.5], [0.0, 6.33, 21.5], [7.06, 2.46, 23.13], [3.53, 9.82, 22.97], [5.28, 6.27, 23.12], [1.78, 6.27, 23.12], [1.59, 8.64, 23.18], [1.87, 3.85, 23.12], [5.46, 8.64, 23.18], [5.18, 3.85, 23.12], [0.0, 6.36, 24.78], [3.53, 6.16, 24.8], [3.52, 3.78, 24.83], [7.05, 8.73, 25.11], [7.04, 1.15, 25.1], [3.53, 1.35, 24.77], [3.51, 7.58, 26.72], [0.01, 4.65, 26.16], [1.96, 1.1, 26.43], [5.08, 1.1, 26.44], [5.18, 3.55, 26.61], [5.42, 8.86, 26.81], [1.86, 3.52, 26.59], [1.6, 8.88, 26.82], [3.52, 1.42, 28.17], [3.53, 3.77, 28.29], [3.33, 5.99, 28.5], [6.96, 0.72, 43.52], [6.96, 7.61, 42.89], [5.2, 4.76, 42.77], [5.2, 9.46, 42.12], [6.96, 5.63, 41.0], [6.96, 0.39, 40.39], [5.2, 3.67, 40.61], [5.2, 7.42, 40.19], [6.96, 5.57, 38.24], [6.96, 9.32, 37.92], [5.2, 2.72, 37.94], [5.2, 7.38, 37.47], [6.96, 3.56, 36.18], [6.96, 8.25, 35.7], [5.2, 5.44, 35.55], [5.2, 1.89, 35.11], [6.98, 3.76, 33.19], [5.21, 6.72, 32.79], [6.95, 0.09, 32.82], [5.15, 2.01, 32.38], [0.02, 5.57, 31.25], [5.3, 7.39, 30.51], [6.96, 1.02, 30.69], [5.18, 3.87, 30.35], [3.43, 0.72, 43.52], [3.44, 7.61, 42.89], [1.67, 4.76, 42.77], [1.67, 9.46, 42.12], [3.43, 5.63, 41.0], [3.43, 0.39, 40.39], [1.67, 3.67, 40.61], [1.67, 7.42, 40.19], [3.43, 5.57, 38.24], [3.43, 9.32, 37.92], [1.67, 2.72, 37.94], [1.67, 7.38, 37.47], [3.43, 3.56, 36.18], [3.43, 8.25, 35.7], [1.67, 5.44, 35.55], [1.67, 1.89, 35.11], [3.43, 3.82, 33.17], [1.67, 6.79, 32.9], [3.43, 0.12, 33.09], [1.72, 2.0, 32.38], [3.34, 5.71, 31.15], [1.59, 7.54, 30.6], [3.45, 0.65, 30.82], [1.71, 3.79, 30.3]], "relaxed_positions_A": [[7.06, 0.9, 6.88], [7.05, 8.89, 7.67], [7.05, 6.54, 7.37], [7.06, 2.34, 8.69], [3.53, 9.71, 9.53], [5.54, 6.06, 9.17], [1.51, 6.06, 9.17], [1.7, 8.53, 9.15], [1.84, 3.85, 8.87], [5.36, 8.53, 9.15], [5.21, 3.85, 8.87], [7.06, 6.34, 10.88], [3.53, 6.12, 10.51], [3.53, 3.75, 10.49], [7.06, 8.76, 10.92], [7.06, 1.15, 10.88], [3.53, 1.41, 10.92], [3.53, 7.4, 12.49], [7.06, 4.83, 12.68], [1.75, 1.3, 12.55], [5.31, 1.3, 12.55], [5.12, 3.66, 12.51], [5.38, 8.84, 12.59], [1.93, 3.66, 12.51], [1.67, 8.83, 12.59], [3.53, 1.34, 14.18], [7.06, 1.16, 14.18], [0.0, 8.73, 14.31], [3.53, 3.74, 14.31], [3.53, 6.15, 14.44], [7.06, 6.33, 14.44], [7.06, 2.5, 16.07], [3.53, 0.0, 16.07], [5.29, 6.24, 16.07], [1.76, 6.24, 16.07], [1.63, 8.64, 16.07], [1.89, 3.84, 16.07], [5.42, 8.64, 16.07], [5.16, 3.84, 16.07], [0.0, 6.33, 17.71], [3.53, 6.15, 17.71], [3.53, 3.74, 17.84], [0.0, 8.73, 17.84], [7.06, 1.16, 17.97], [3.53, 1.34, 17.97], [3.53, 7.49, 19.6], [0.0, 4.99, 19.6], [1.76, 1.25, 19.6], [5.29, 1.25, 19.6], [5.16, 3.65, 19.6], [5.42, 8.83, 19.6], [1.89, 3.65, 19.6], [1.63, 8.83, 19.6], [3.53, 1.34, 21.24], [0.0, 1.16, 21.24], [0.0, 8.73, 21.37], [3.53, 3.74, 21.37], [3.53, 6.15, 21.5], [0.0, 6.33, 21.5], [7.06, 2.47, 23.14], [3.53, 9.83, 23.0], [5.28, 6.26, 23.14], [1.78, 6.27, 23.14], [1.6, 8.64, 23.17], [1.88, 3.85, 23.12], [5.46, 8.64, 23.17], [5.18, 3.85, 23.12], [0.0, 6.36, 24.78], [3.53, 6.16, 24.81], [3.53, 3.78, 24.86], [7.06, 8.73, 25.11], [7.05, 1.15, 25.1], [3.54, 1.35, 24.77], [3.52, 7.57, 26.77], [0.03, 4.66, 26.21], [1.98, 1.11, 26.44], [5.09, 1.11, 26.45], [5.2, 3.56, 26.62], [5.43, 8.87, 26.8], [1.88, 3.51, 26.61], [1.62, 8.89, 26.8], [3.55, 1.41, 28.18], [3.56, 3.77, 28.36], [3.26, 5.98, 28.5], [6.96, 0.72, 43.53], [6.96, 7.61, 42.91], [5.2, 4.77, 42.78], [5.2, 9.47, 42.13], [6.96, 5.63, 41.01], [6.96, 0.39, 40.41], [5.19, 3.68, 40.63], [5.2, 7.43, 40.21], [6.96, 5.57, 38.25], [6.96, 9.32, 37.93], [5.19, 2.72, 37.95], [5.19, 7.38, 37.49], [6.96, 3.56, 36.19], [6.96, 8.26, 35.72], [5.19, 5.45, 35.56], [5.19, 1.9, 35.13], [6.97, 3.76, 33.24], [5.2, 6.71, 32.81], [6.95, 0.07, 32.86], [5.14, 2.01, 32.41], [0.05, 5.59, 31.31], [5.28, 7.37, 30.53], [6.95, 1.0, 30.72], [5.17, 3.87, 30.38], [3.43, 0.72, 43.53], [3.43, 7.61, 42.91], [1.67, 4.77, 42.78], [1.67, 9.47, 42.13], [3.43, 5.63, 41.01], [3.43, 0.39, 40.41], [1.67, 3.68, 40.63], [1.67, 7.43, 40.21], [3.43, 5.57, 38.25], [3.43, 9.32, 37.93], [1.66, 2.72, 37.95], [1.66, 7.38, 37.49], [3.43, 3.56, 36.19], [3.43, 8.26, 35.72], [1.66, 5.45, 35.56], [1.66, 1.9, 35.13], [3.41, 3.81, 33.22], [1.68, 6.81, 32.95], [3.42, 0.12, 33.12], [1.71, 1.98, 32.41], [3.29, 5.69, 31.18], [1.57, 7.59, 30.66], [3.44, 0.64, 30.85], [1.69, 3.78, 30.31]], "largest_force_eV_per_A": 0.063}, "notes_on_the_results": {"warnings": ["ZnAl₂S₄'s bare levels, and so the dipole, are those of its partly filled plane, and may be far from a real surface's. So may the line-up, where the crystals hardly bond."]}, "run_times": ["structure search with the learned potential PET-MAD and D3 (132 atoms): 395 s on 16 vCPUs (AMD EPYC).", "r²SCAN+rVV10 potentials and edges of a bulk crystal in our DFT code (14 atoms): 11 s on 16 vCPUs (Intel Xeon).", "HSE06 band edges of a bulk crystal in our DFT code (14 atoms): 12 s on 16 vCPUs (AMD EPYC).", "r²SCAN+rVV10 relaxation of a slab in our DFT code, 5 runs (48 to 132 atoms): 53 to 349 s each on 16 vCPUs (Intel Xeon).", "r²SCAN+rVV10 single point of a slab in our DFT code, 5 runs (48 to 132 atoms): 81 to 746 s each on 16 vCPUs (Intel Xeon)."]}